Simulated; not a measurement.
{"formula": "KYGe2O6", "space_group": "C2/c", "property": "Bader charges", "method": {"name": "r²SCAN, with Bader's analysis of the density", "program": "our DFT code", "known_error": "In our tests on over 100 crystals, our DFT code's and VASP's mean charges of an element differed by 0.01 e in the median, and by about 0.3 e at most, in perchlorates, where our DFT code's match a calculation with all the electrons."}, "notes": ["A Bader charge is not an oxidation state: in a salt it's usually smaller, and in an alloy it also counts how the atoms share the space.", "Our own script averages the atoms' charges, and gives any maximum of the density on a bond between two like atoms of a non-metal or metalloid to those atoms.", "The remaining notes are on the crystal's structure and ground state.", "The gap in r²SCAN is typically 20 to 30% too narrow, by our tests."], "structure": {"cell": {"a": 10.56, "b": 9.883, "c": 5.676, "beta": 103.87}, "sites": [["K", "4e", 0, 0.1803, 0.25], ["Y", "4e", 0, 0.6093, 0.25], ["Ge", "8f", 0.2167, 0.0864, 0.7822], ["O", "8f", 0.1136, 0.4281, 0.1376], ["O", "8f", 0.1483, 0.2435, 0.7145], ["O", "8f", 0.1531, 0.0159, 0.0197]], "relaxed_in": "r²SCAN", "starting_structure": "a guess, made by putting other elements into another crystal's structure, and relaxing or resizing it with learned potentials"}, "values": {"mean_charges_e": {"K": 0.86, "Y": 2.28, "Ge": 2.48, "O": -1.35}, "mean_basin_volumes_Å3": {"K": 18.0, "Y": 12.5, "Ge": 8.0, "O": 16.2}}, "ground_state": {"method": "r²SCAN", "program": "our DFT code", "energy_above_hull_meV_per_atom": 0, "magnetic_order": "none"}, "run_times": {"this_property": ["Our DFT code, r²SCAN single point with Bader charges (20 atoms, 144 k-points): 14 s on 16 vCPUs (Intel Xeon)."]}}